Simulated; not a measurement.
{"formula": "Sr3Ir4Al4", "space_group": "I-43m", "property": "Bader charges", "method": {"name": "r²SCAN, with Bader's analysis of the density", "program": "our DFT code", "known_error": "In our tests on over 100 crystals, our DFT code's and VASP's mean charges of an element differed by 0.01 e in the median, and by about 0.3 e at most, in perchlorates, where our DFT code's match a calculation with all the electrons."}, "notes": ["A Bader charge is not an oxidation state: in a salt it's usually smaller, and in an alloy it also counts how the atoms share the space.", "Our own script averages the atoms' charges, and gives any maximum of the density on a bond between two like atoms of a non-metal or metalloid to those atoms.", "Electrons between the atoms, as in an electride, count as an atom's unless the density has a maximum there.", "The values leave out spin–orbit coupling."], "structure": {"cell": {"a": 7.755}, "sites": [["Sr", "6b", 0, 0.5, 0.5], ["Ir", "8c", 0.1314, 0.1314, 0.1314], ["Al", "8c", 0.3131, 0.3131, 0.3131]], "relaxed_in": "r²SCAN", "starting_structure": "a guess, made by putting other elements into another crystal's structure, and relaxing or resizing it with learned potentials"}, "values": {"mean_charges_e": {"Sr": 1.35, "Ir": -2.63, "Al": 1.61}, "mean_basin_volumes_Å3": {"Sr": 19.1, "Ir": 34.0, "Al": 10.1}}, "ground_state": {"method": "r²SCAN", "program": "our DFT code", "energy_above_hull_meV_per_atom": 79, "magnetic_order": "none"}, "run_times": {"this_property": ["Our DFT code, r²SCAN single point with Bader charges (11 atoms, 8×8×8 k-mesh): 28 s on 4 vCPUs (AMD EPYC)."]}}